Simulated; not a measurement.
{"series": "Adsorption of MoCl5 on α-Al₂O₃(0001)", "what_changes": "how the surface is ended", "about": "These values are gathered from the members' own records, and the series may have further members that aren't given here. A pair of members is compared in the methods that have both. The methods disagree on it if two put it in opposite orders, each by more than any stated margin, and it's otherwise too close to tell if one is within that margin. Signs are counted likewise. A percentage is null where the mean size is within the margin. Agreement between methods doesn't show that they're right.", "quantities": [{"quantity": "adsorption energy, in eV", "methods_and_checks": ["Plane-wave PAW DFT, with one adsorbate in a periodic slab's cell. A learned potential proposed the poses, r²SCAN+rVV10 relaxed the best, and the other functionals took its lowest structure, which they relaxed again on metals and left as it was elsewhere, so another form may be lower in them. Each value is for the lowest structure found in which the adsorbate stays whole, counted from the clean slab and the free adsorbate, and is negative for binding. A member that reacted in every start, or in effect in its lowest structure, is missing. Reactions weren't searched for and no barrier was calculated, so a member with no remark on a lower product may be only metastable too. Members can also differ in their cell, as each one's coverage shows, and unlike surfaces in their slab's thickness and in how fully they're ended."], "members": [{"member": "bare α-Al₂O₃(0001)", "note": "0.7 per nm²; Mo bonded to the surface's O at 1.77 Å, with 1 Mo–Cl bond much stretched, with 2 Al–O bonds of the slab opened; the search also met a lower product of a reaction, at -3.15 eV in r²SCAN+rVV10; its class is unchecked against measurements; its own record has a doubt", "r²SCAN+rVV10": -3.12, "rev-vdW-DF2": -2.9, "RPBE-D3": -3.23, "HSE06-D3": -3.32, "ωB97M-V": -3.2}, {"member": "fluorinated α-Al₂O₃(0001), with 15.3 bridging F per nm²", "note": "0.7 per nm²; no bond to the surface; its class is unchecked against measurements", "r²SCAN+rVV10": -0.42, "rev-vdW-DF2": -0.34, "RPBE-D3": -0.41, "HSE06-D3": -0.63, "ωB97M-V": -0.5}, {"member": "hydroxylated α-Al₂O₃(0001), with 15.3 bridging OH per nm²", "note": "0.7 per nm²; Mo bonded to the surface's O at 1.78 Å, hydrogen-bonded, with 1 Al–O and 1 O–H bonds of the slab opened; its class is unchecked against measurements", "r²SCAN+rVV10": -1.96, "rev-vdW-DF2": -1.84, "RPBE-D3": -1.89, "HSE06-D3": -2.26, "ωB97M-V": -2.0}], "agreement": {"margin": 0.05, "all methods": {"on_each_member's_sign": {"agree": 3, "disagree": 0}, "on_each_pair's_order": {"agree": 3, "disagree": 0}}, "rev-vdW-DF2 against r²SCAN+rVV10": {"on_each_member's_sign": {"agree": 3, "disagree": 0}, "on_each_pair's_order": {"agree": 3, "disagree": 0}, "mean_difference": 0.14, "mean_absolute_difference_as_percent_of_the_mean_size": 7.6, "mean_absolute_difference_in_changes_between_members_as_percent_of_their_mean_size": 5.2}, "RPBE-D3 against r²SCAN+rVV10": {"on_each_member's_sign": {"agree": 3, "disagree": 0}, "on_each_pair's_order": {"agree": 3, "disagree": 0}, "mean_difference": -0.01, "mean_absolute_difference_as_percent_of_the_mean_size": 3.5, "mean_absolute_difference_in_changes_between_members_as_percent_of_their_mean_size": 6.7}, "HSE06-D3 against r²SCAN+rVV10": {"on_each_member's_sign": {"agree": 3, "disagree": 0}, "on_each_pair's_order": {"agree": 3, "disagree": 0}, "mean_difference": -0.237, "mean_absolute_difference_as_percent_of_the_mean_size": 12.9, "mean_absolute_difference_in_changes_between_members_as_percent_of_their_mean_size": 3.7}, "ωB97M-V against r²SCAN+rVV10": {"on_each_member's_sign": {"agree": 3, "disagree": 0}, "on_each_pair's_order": {"agree": 3, "disagree": 0}, "mean_difference": -0.0667, "mean_absolute_difference_as_percent_of_the_mean_size": 3.6, "mean_absolute_difference_in_changes_between_members_as_percent_of_their_mean_size": 1.5}}}]}